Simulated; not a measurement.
{"property": "local vibrational modes of a defect", "host": "wurtzite ZnO", "formula": "ZnO", "defect": "N on a site of O paired with an interstitial H", "symbol": "N_O–H_i", "charge": "0", "space_group_of_the_host": "P6_3mc", "series": ["Local modes of an interstitial H paired with another defect, in wurtzite ZnO", "Local modes of N_O–H_i in wurtzite ZnO, by charge", "Local modes of N_O–H_i(0) across hosts"], "method": "Every value is calculated by DFT, and not measured, in the plane-wave PAW program VASP 6.6.1, and is in the meta-GGA r²SCAN unless it's under another method's name. The cell has 72 sites, on the lattice of r²SCAN in our DFT code, with one mean-value k-point, a cutoff of 500 eV and the PAW files H_GW, N_GW_new, O_GW_new and Zn_GW. Each run began with a rough one in PBEsol. The form and spin that it starts from were the lowest at this charge in HSE06, in a search of many sites, shapes and spins in our DFT code, on an earlier build, in which this charge is stable for some Fermi levels. That leaves out states whose carrier spreads into the host's bands. Such a search misses a lower form in about 4% of cases. r²SCAN relaxed that start, and moved each light atom (H#2 and N#1) by ±0.02 Å along three axes. The other force constants began as the perfect supercell's in r²SCAN, with guessed springs for new bonds. Those that a local mode needs were then calculated, by further moves along it, until at least 95% of it lay along calculated moves. That analysis is by our own code. To compare methods, the screened hybrid HSE06 and the GGAs PBEsol and RPBE were each set to relax the defect in that cell, and to move it there along the highest of those modes, up to three (only the highest of a degenerate set), allowing for a small change in their shape. All keep that one lattice. Each method's own would change its values. A stretch's anharmonic levels solve Schrödinger's equation on r²SCAN's curve along that mode alone. That leaves out its coupling to bends, rotation and the neighbours' own motion, which matters most for H between two atoms or in a strong hydrogen bond. There is no dispersion term, spin–orbit coupling, temperature or zero-point expansion of the lattice.", "lab_check": "For modes of H, r²SCAN passed a check against 43 measured lines, mostly stretches, in Si, Ge, III–V and II–VI compounds and oxides. Taking the anharmonic fundamental where one is given, it was 3.3% off on average and 12% at worst, and its changes between defects in one host were 15% off, with the right sign in all 61 that were over 3%. Ten of those stretches have only a harmonic value, which was 5% too high on average. With the same anharmonic shifts, HSE06 was about 4% off (mostly too high), PBEsol 6% (mostly too low) and RPBE 3%. For modes of heavier atoms, r²SCAN passed a check against 45 measured lines in semiconductors, with none in an oxide. It found no mode for one. Its harmonic values of the rest were 2.0% off on average and 9% at worst, and its changes between defects in one host were 8% off, with the right sign in 269 of the 270 that were over 3%. HSE06 was about 2% off, and PBEsol and RPBE 3 to 4% too low. Over both H and heavier atoms, 45 isotope shifts were 4.6% off. Most of the measured lines were read in abstracts, reviews and tables, and no mode in a gap of the host's bands was among them.", "known_error": "In 95 defects in oxides, nitrides and other crystals with wide gaps, a cell of about twice this size changed local modes by 0.5% on average and 2.6% at most, but for one that relaxed otherwise. A 2×2×2 k-mesh changed those of about 120 defects by 0.2% on average and 3% at most. Harder PAW files at 950 eV changed 115 defects' modes by 0.5% on average and 7% at most. Moving every atom changed three defects' by at most 0.2%. A mode near a band's edge can count as local in one cell and not in another, and one can be missed if it's weakly localised, above all in a gap, or if it lies mostly on a displaced neighbour. Under 1,000 cm⁻¹ HSE06's values, which come from its forces, are now and then rough. ", "definitions": "A local mode here lies outside the perfect crystal's phonon bands (over 1% above their top, or in a gap and 2.5% clear of them), and has at least 30% of its kinetic energy on the light atoms and their neighbours. The defect's other atoms may have modes of their own, which are given apart, and only where they were calculated and lie over 2% above the bands. The point group is that of the atoms within about 3 Å of the defect, to 0.05 Å. Modes that it makes degenerate are given as one, at their mean, since the cell's shape and its k-points can split them, and can lower the point group too. Wavenumbers are harmonic unless they're called anharmonic, and are for each element's commonest isotope. Whether a mode shows in infrared absorption or Raman scattering isn't calculated. A light atom's force constants and own wavenumbers are with every other atom held, along its three principal axes, and aren't lines of a spectrum. Its quartiles are those of the wavenumbers among which its kinetic energy along that axis is shared once all atoms move. Inside the host's bands these are rough, since they rest mostly on the perfect crystal's force constants, and are no sharp lines. A small v is a vacancy.", "structure_in_r²SCAN": {"shape": "One N lies on a 4-fold site of O, with 1 H at 1.03 Å and 4 Zn at 2.02 to 2.03 Å. One H lies between the sites, with 1 N at 1.03 Å, 3 Zn at 2.05 to 2.10 Å and 2 O at 2.32 to 2.34 Å. Those two atoms are 1.03 Å apart.", "point_group": "Cs", "atoms_Å": {"N#1": "0.000 0.000 0.000", "H#2": "-0.844 -0.502 -0.307", "Zn#3": "1.662 0.952 0.635", "Zn#4": "-1.485 1.140 0.767", "Zn#5": "0.219 0.129 -2.009", "Zn#6": "0.257 -1.860 0.768", "O#7": "-1.434 -2.713 0.072"}, "largest_force_left_eV/Å": 0.007}, "electrons_in_r²SCAN": {"net_spin_μB": 0, "least_gap_within_one_spin_at_the_k_point_eV": 2.26, "energies_of_other_net_spins_above_it_unrelaxed_eV": {"2 μB": 2.25}}, "top_of_the_host's_phonon_bands_in_r²SCAN": "584 cm⁻¹, from the force constants of a perfect cell of 140 sites. Those lack the long-range field of the longest longitudinal optical waves, which may lie higher, or in a gap. Without that field a gap among the optical bands can also close, and a mode in it then isn't listed.", "local_modes": [{"r²SCAN_wavenumber_cm⁻¹": 3300, "degeneracy": 1, "lies": "465% above the host's phonon bands", "motion": "It mainly stretches N#1–H#2.", "shares_of_its_kinetic_energy": {"H#2": 0.93, "N#1": 0.07}, "moves_for_a_longest_of_1": {"N#1": "0.06 0.03 0.02", "H#2": "-0.82 -0.49 -0.30"}, "changes_of_bonds_with_those_moves": {"N#1–H#2": 1.07}, "direction_of_H#2's_move": "72° from the c axis", "isotopes_in_r²SCAN": [{"change": "D in place of H at H#2", "wavenumber_cm⁻¹": 2412, "shift_cm⁻¹": -888.0, "ratio_of_H's_to_D's": 1.368}, {"change": "¹⁵N in place of ¹⁴N at N#1", "wavenumber_cm⁻¹": 3293, "shift_cm⁻¹": -7.3}], "anharmonic_in_r²SCAN": {"fundamental_cm⁻¹": 3144, "change_from_the_harmonic_%": -4.7, "first_overtone_cm⁻¹": 6129, "fundamental_with_D_cm⁻¹": 2329, "ratio_of_H's_to_D's": 1.35, "change_in_N#1–H#2_in_Å_and_energy_in_eV": ["-0.265 2.561", "-0.133 0.450", "0.000 0.000", "0.133 0.251", "0.265 0.771", "0.398 1.353"]}, "by_method_cm⁻¹": {"r²SCAN": 3300, "HSE06": 3363, "PBEsol": 3149, "RPBE": 3248}, "methods'_range_as_%_of_their_mean": 6.5}, {"r²SCAN_wavenumber_cm⁻¹": 814, "degeneracy": 1, "lies": "39% above the host's phonon bands", "motion": "H#2 moves across its bond to N#1: a bend, or wag.", "shares_of_its_kinetic_energy": {"H#2": 0.92, "N#1": 0.03, "Zn#6": 0.02}, "moves_for_a_longest_of_1": {"H#2": "-0.48 0.87 -0.10"}, "direction_of_H#2's_move": "84° from the c axis", "isotopes_in_r²SCAN": [{"change": "D in place of H at H#2", "wavenumber_cm⁻¹": 607, "shift_cm⁻¹": -207.1, "ratio_of_H's_to_D's": 1.341}, {"change": "¹⁵N in place of ¹⁴N at N#1", "wavenumber_cm⁻¹": 813, "shift_cm⁻¹": -0.8}], "by_method_cm⁻¹": {"r²SCAN": 814, "HSE06": 826, "PBEsol": 801, "RPBE": 801}, "methods'_range_as_%_of_their_mean": 3.0}, {"r²SCAN_wavenumber_cm⁻¹": 770, "degeneracy": 1, "lies": "32% above the host's phonon bands", "motion": "H#2 moves across its bond to N#1: a bend, or wag.", "shares_of_its_kinetic_energy": {"H#2": 0.91, "N#1": 0.03, "Zn#5": 0.02}, "moves_for_a_longest_of_1": {"N#1": "-0.02 0.00 0.05", "H#2": "-0.31 -0.06 0.95"}, "direction_of_H#2's_move": "19° from the c axis", "isotopes_in_r²SCAN": [{"change": "D in place of H at H#2", "no_value": "It then mixes with other modes, or no longer counts as local."}, {"change": "¹⁵N in place of ¹⁴N at N#1", "wavenumber_cm⁻¹": 769, "shift_cm⁻¹": -0.8}], "by_method_cm⁻¹": {"r²SCAN": 770, "HSE06": 786, "PBEsol": 730, "RPBE": 752}, "methods'_range_as_%_of_their_mean": 7.4}], "light_atoms_in_r²SCAN": [{"atom": "H#2", "neighbours_Å": {"N#1": 1.028}, "nearest_N_O_or_F_that_it_faces": "O#7, at 2.32 Å from it and 3.07 Å from N#1, with an angle of 129° at the H", "principal_axes": [{"axis": "-0.82 -0.49 -0.30", "force_constant_eV/Å²": 37.7, "own_wavenumber_cm⁻¹": 3190, "quartiles_cm⁻¹": [3300, 3300, 3300]}, {"axis": "-0.47 0.87 -0.12", "force_constant_eV/Å²": 2.28, "own_wavenumber_cm⁻¹": 785, "quartiles_cm⁻¹": [810, 810, 810]}, {"axis": "-0.32 -0.05 0.95", "force_constant_eV/Å²": 2.04, "own_wavenumber_cm⁻¹": 743, "quartiles_cm⁻¹": [770, 770, 770]}], "harmonic_zero_point_energy_saved_by_D_meV": 83}, {"atom": "N#1", "neighbours_Å": {"H#2": 1.028, "Zn#3": 2.018, "Zn#4": 2.023, "Zn#5": 2.026, "Zn#6": 2.029}, "principal_axes": [{"axis": "-0.82 -0.49 -0.30", "force_constant_eV/Å²": 46.0, "own_wavenumber_cm⁻¹": 946, "quartiles_cm⁻¹": [380, 410, 500]}, {"axis": "-0.56 0.79 0.24", "force_constant_eV/Å²": 10.4, "own_wavenumber_cm⁻¹": 449, "quartiles_cm⁻¹": [380, 410, 520]}, {"axis": "-0.12 -0.37 0.92", "force_constant_eV/Å²": 10.0, "own_wavenumber_cm⁻¹": 442, "quartiles_cm⁻¹": [380, 400, 500]}]}], "bonds_by_method_Å": {"H#2···O#7": {"r²SCAN": 2.32, "HSE06": 2.325, "PBEsol": 2.289, "RPBE": 2.296}, "N#1–H#2": {"r²SCAN": 1.028, "HSE06": 1.026, "PBEsol": 1.045, "RPBE": 1.033}}, "host_crystal": {"primitive_cell_Å": ["3.2354 0.0000 0.0000", "-1.6177 2.8020 0.0000", "0.0000 0.0000 5.2115"], "supercell_matrices": {"72 sites": [[-1, -3, -1], [1, 3, -1], [3, 0, -1]]}}, "run_times": ["r²SCAN relaxation, force constants and local modes, in VASP, in the small cell (73 atoms): 4,110 s on 16 vCPUs (Intel Xeon).", "HSE06 relaxation and displacements, in VASP, in the small cell (73 atoms): 1,998 s on 32 vCPUs (AMD EPYC).", "PBEsol relaxation and displacements, in VASP, in the small cell (73 atoms): 438 s on 16 vCPUs (Intel Xeon).", "RPBE relaxation and displacements, in VASP, in the small cell (73 atoms): 536 s on 16 vCPUs (AMD EPYC).", "r²SCAN single point at another spin, in VASP, in the small cell (73 atoms): 240 s on 16 vCPUs (AMD EPYC)."]}